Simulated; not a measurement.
{"material": "P6₃/mmc CrSb(0001) on P4₂/nmc HfO₂(101)", "family": "metals on semiconductors and insulators", "design": {"substrate": "HfO2 P4_2/nmc", "film": "CrSb", "fit": 1}, "method": "One abrupt interface between two stoichiometric slabs in vacuum, at 0 K, with the film strained to the substrate. Indices are on the axes of each space group's standard setting. Each crystal was relaxed beforehand in r²SCAN+rVV10 in VASP. The learned potential PET-MAD ranked its faces and endings, and with D3 chose the arrangement, and but for magnetic metals and some other magnets set the film's thinning and inner displacements and each slab's far face, which DFT holds as they are. r²SCAN+rVV10 in our DFT code (PAW, 480 eV, dipole correction) relaxed up to 6 Å on each side of the interface, and the same atoms of each slab alone, for up to three pairs of endings. The values are those of the pair with the highest work of separation less the cost of its two cuts, which is the potential's less what the bare slabs gain in DFT. Band edges are those of the unstrained bulk crystals in HSE06, plus any spin–orbit shift from r²SCAN in VASP, lined up by the atoms' potentials in each slab's middle, and followed to the interface along any field there.", "check_against_measurements": {"summary": "The barriers were compared with published measurements on 249 pairs, whatever face was measured and with a pair's two barriers related by its measured gap, and were 0.45 eV off for electrons and 0.53 for holes (root mean square), with the largest misses on wide gaps. Their differences between two substrates under one metal beat predicting none, though for electrons only narrowly without the gaps of over 5 eV, but those between two metals on one substrate didn't: they were 0.44 eV off against 0.38, though 70% of those measured at 0.2 eV or more had the right sign. The works were compared with those of 62 pairs, mostly from liquid drops on ceramics or glass and then raised by 28% (the median by which the solid metals' calculated surface energies exceed their liquids' measured surface tensions), and were 0.76 J/m² too high on average, most of all on nitrides, SiC and diamond, and their differences were worse than predicting none (1.04 against 0.54 J/m²). The dipole is unchecked. Where two metals' barriers were calculated to differ by 0.65 eV or more, the measured difference was typically a third of that, so a ranking of metals is the calculation's, and may not hold in real contacts. The 25 electron barriers that were calculated at 0.6 eV or less, with 1.5 eV or more for holes, were 0.5 eV too low on average. About a fifth of the library was added after this comparison: most of its magnets, ordered alloys and semimetals, every crystal of over 24 atoms, and those with Pr, Nd or a noble gas. Eleven electron barriers with those metals, seven of them Cr's, were then 0.77 eV off, or 0.43 without Cr on BN, which was 2.2 eV too low. Three more were stopped unfinished.", "properties": {"electron barrier": {"bar": "missed, with an error in a change of substrate of 0.63 eV, against a bar of 0.40 and 1.31 for predicting no change", "least_change_taken_as_resolved": "0.65 eV"}, "hole barrier": {"bar": "missed, with an error in a change of substrate of 0.80 eV, against a bar of 0.40 and 1.71 for predicting no change", "least_change_taken_as_resolved": "0.8 eV"}}, "failed": {"a barrier's change between two metals on one substrate": "an error of 0.44 eV, against a bar of 0.40 and 0.38 for predicting no change", "work of separation": "an error in a change of 1.04 J/m², against a bar of 0.45 and 0.54 for predicting no change"}}, "known_limit": "Against measurements of liquid metals on crystals with a gap, this method's works of separation did worse than predicting no change. They are those of ideal, clean faces, and can be many times the measured ones, above all on diamond, SiC and nitrides.", "warnings": ["r²SCAN often makes a magnetic metal's moments too large, as it may CrSb's.", "Nothing tests how far the two crystals would react in time, or whether this interface could be grown. Other faces, endings or oxygen contents can give very different values."], "substrate": {"formula": "HfO2", "space_group": "P4_2/nmc", "lattice_lengths_A": [3.564, 3.564, 5.152], "face": "(101)", "cells_in_the_ending": 1, "outer_planes_before_relaxing": "O₂, Hf₂ at 0.9 Å, O₂ at 1.6 Å, O₂ at 3.1 Å", "on_the_relaxed_bare_face": "each element's outermost atom lies at a depth of 0.0 Å for O and 0.8 Å for Hf", "hse06_gap_eV": 6.3, "r2scan_rvv10_gap_without_spin_orbit_coupling_eV": 5.16, "spin_orbit_coupling_included": true, "bare_ionisation_energy_eV": 8.32, "bare_electron_affinity_eV": 2.02}, "film": {"formula": "CrSb", "space_group": "P6_3/mmc", "lattice_lengths_A": [4.161, 4.161, 5.501], "face": "(0001)", "cells_in_the_ending": 1, "outer_planes_before_relaxing": "Cr, Sb at 1.4 Å, Cr at 2.8 Å", "on_the_relaxed_bare_face": "each element's outermost atom lies at a depth of 0.0 Å for Cr and 1.3 Å for Sb", "space_group_note": "The group is that without the spins. The cell was relaxed in a magnetic order of lower symmetry.", "note": "The lattice lengths are the unstrained crystal's, and the bare levels the strained film's.", "bare_work_function_eV": 3.48}, "fit": "3 cells of CrSb(0001) on 2 of HfO₂(101), with [01-10] along [010], in 44.7 Å² and 114 atoms; the film is strained by +0.4% and −1.1% in the plane and +0.4% along its normal", "values": {"electron_barrier_eV": 0.95, "hole_barrier_eV": 5.36, "work_of_separation_J_per_m2": 1.28, "shortest_distance_across_A": 2.0, "interface_dipole_eV": 0.51}, "standard_errors": {}, "definitions": {"electron_barrier_eV": "The substrate's conduction edge less the Fermi level.", "hole_barrier_eV": "The Fermi level less the substrate's valence edge.", "work_of_separation_J_per_m2": "The energy to part the interface into two relaxed slabs, with the film still strained.", "shortest_distance_across_A": "The shortest distance between an atom of the substrate and one of the film.", "interface_dipole_eV": "How far joining raises the film's levels against the substrate's, from where a common vacuum level puts them."}, "search": ["the learned potential PET-MAD, with D3's dispersion, relaxed 32 placings of 2 pairs of endings, and has a work of separation of 2.12 J/m² for this one", "HfO₂ ends, before relaxing and in one cell of its face, in O₂, Hf₂ at 0.9 Å, O₂ at 1.6 Å, O₂ at 3.1 Å", "CrSb ends, before relaxing and in one cell of its face, in Cr, Sb at 1.4 Å, Cr at 2.8 Å", "the potential has no spin, and was given V in place of Cr", "in the search, magnetic CrSb kept its bulk's structure throughout"], "other_endings": [], "bonding": "shortest distance across 2.00 Å (Cr–O, the film's atom first); contacts within 1.17 times their covalent radii and 0.7 Å of both atoms' shortest: Cr–O 6.7 per nm² at 2.00–2.09 Å", "magnetism": ["bulk CrSb is antiferromagnetic, with 3.4 µB on Cr, which came lowest from 6 collinear starts in VASP's r²SCAN before it was relaxed, by 107 meV for each magnetic atom; longer and non-collinear orders weren't tried, and the real crystal's may differ", "in our DFT code's spheres, which differ from VASP's, its magnetic atoms nearest the interface have 3.0 to 3.2 µB on Cr, against 3.9 µB on Cr at the bare face; inside the slab they have 3.2 µB on Cr", "CrSb's cells are counted as magnetic ones, and its slab's moments needn't cancel", "with spins started as in the bulk, the joined cell has 12.2 µB, and its parts 12.2"], "moments_of_the_structures_atoms_bohr_magnetons": [-0.0, -0.0, 0.0, 0.0, -0.0, -0.0, -0.0, -0.0, 0.0, 0.0, -0.0, -0.0, -0.0, -0.0, 0.0, 0.0, -0.0, -0.0, -0.0, -0.0, 0.0, 0.0, 0.0, 0.0, 0.0, 0.0, 0.0, 0.0, 0.0, 0.0, 0.0, 0.0, 0.0, 0.0, 0.01, 0.0, 0.0, 0.0, 0.02, 0.07, 0.02, 0.02, -0.0, -0.0, 0.0, 0.0, -0.0, -0.0, -0.0, -0.0, 0.0, 0.0, -0.0, -0.0, -0.0, -0.0, 0.0, 0.0, -0.0, -0.0, -0.0, -0.0, 0.0, 0.0, -0.0, -0.0, 0.0, 0.0, 0.0, 0.0, 0.0, 0.0, 0.0, 0.0, 0.0, 0.0, 0.01, 0.0, 0.0, 0.01, 0.02, 0.05, 0.01, 0.03, -0.27, 3.16, 0.02, -3.24, -0.02, 3.22, -0.01, -2.97, -0.01, 3.04, -0.27, 3.16, 0.02, -3.24, -0.02, 3.21, -0.01, -3.0, -0.02, 3.19, -0.27, 3.16, 0.02, -3.24, -0.02, 3.22, -0.01, -2.96, 0.01, 3.19], "structure": {"cell_A": [[-7.128, 0.0, 0.0], [-3.564, -6.265, 0.0], [0.0, 0.0, 48.0]], "symbols": "O O Hf Hf O O O O Hf Hf O O O O Hf Hf O O O O Hf Hf O O O O Hf Hf O O O O Hf Hf O O O O Hf Hf O O O O Hf Hf O O O O Hf Hf O O O O Hf Hf O O O O Hf Hf O O O O Hf Hf O O O O Hf Hf O O O O Hf Hf O O Sb Cr Sb Cr Sb Cr Sb Cr Sb Cr Sb Cr Sb Cr Sb Cr Sb Cr Sb Cr Sb Cr Sb Cr Sb Cr Sb Cr Sb Cr", "substrate_atoms": 84, "positions_from_the_learned_potential_A": [[-5.36, -0.58, 7.2], [-7.13, -4.03, 7.4], [-7.12, -1.74, 8.13], [-5.35, -4.96, 8.04], [-5.34, -2.62, 8.72], [-7.13, -6.15, 8.96], [-5.35, -4.76, 10.1], [-7.13, -2.0, 10.37], [-7.13, -5.99, 11.01], [-5.35, -2.88, 10.96], [-5.35, -0.59, 11.59], [-7.13, -4.12, 11.86], [-5.35, -2.7, 13.05], [-7.13, -6.24, 13.33], [-7.13, -3.96, 13.92], [-5.35, -0.83, 13.92], [-5.35, -4.82, 14.51], [-7.13, -2.1, 14.8], [-5.35, -0.67, 15.98], [-7.13, -4.22, 16.26], [-7.13, -1.94, 16.85], [-5.35, -5.07, 16.85], [-5.35, -2.79, 17.44], [-7.13, -0.07, 17.73], [-5.35, -4.91, 18.91], [-7.13, -2.19, 19.19], [-7.13, -6.17, 19.78], [-5.35, -3.04, 19.78], [-5.35, -0.76, 20.37], [-7.13, -4.31, 20.66], [-5.32, -2.94, 21.86], [-7.05, -0.05, 22.16], [-7.04, -4.19, 22.71], [-5.35, -1.09, 22.77], [-5.29, -5.07, 23.39], [-7.14, -2.28, 23.47], [-5.84, -0.62, 24.77], [-6.92, -4.18, 25.17], [-7.12, -2.06, 25.58], [-5.34, -5.48, 25.55], [-5.35, -2.43, 26.6], [-0.71, -0.49, 26.84], [-1.8, -0.58, 7.2], [-3.56, -4.03, 7.4], [-3.55, -1.74, 8.13], [-8.92, -4.96, 8.04], [-1.78, -2.62, 8.72], [-3.57, -6.15, 8.96], [-8.91, -4.76, 10.1], [-3.56, -2.0, 10.37], [-3.56, -5.99, 11.01], [-1.78, -2.88, 10.96], [-1.78, -0.59, 11.59], [-3.56, -4.12, 11.86], [-1.78, -2.7, 13.05], [-3.56, -6.24, 13.33], [-3.56, -3.96, 13.92], [-1.78, -0.83, 13.92], [-8.91, -4.82, 14.51], [-3.56, -2.1, 14.8], [-1.78, -0.67, 15.98], [-3.56, -4.22, 16.26], [-3.56, -1.94, 16.85], [-8.91, -5.07, 16.85], [-1.78, -2.79, 17.44], [-3.56, -0.07, 17.73], [-8.91, -4.91, 18.91], [-3.56, -2.19, 19.19], [-3.56, -6.17, 19.78], [-1.78, -3.04, 19.78], [-1.78, -0.76, 20.37], [-3.56, -4.31, 20.66], [-1.96, -2.83, 21.87], [-3.57, -0.16, 22.27], [-3.52, -4.12, 22.68], [-1.67, -0.98, 22.62], [-8.85, -4.74, 23.52], [-3.93, -2.39, 23.83], [-1.83, -1.11, 24.69], [-3.61, -4.42, 25.49], [-3.43, -2.25, 25.79], [-8.71, -5.18, 25.68], [-8.8, -3.1, 26.53], [-3.61, -0.22, 26.36], [-9.88, -6.01, 40.8], [-5.13, -6.01, 39.42], [-3.94, -3.92, 38.04], [-5.13, -6.01, 36.66], [-9.88, -6.01, 35.28], [-5.13, -6.01, 33.9], [-3.94, -3.92, 32.51], [-5.13, -6.01, 31.13], [-9.88, -6.01, 29.75], [-5.13, -6.01, 28.37], [-6.31, -3.92, 40.8], [-8.69, -3.92, 39.42], [-7.5, -1.83, 38.04], [-8.69, -3.92, 36.66], [-6.31, -3.92, 35.28], [-8.69, -3.92, 33.9], [-7.5, -1.83, 32.51], [-8.69, -3.92, 31.13], [-6.31, -3.92, 29.75], [-8.69, -3.92, 28.37], [-2.75, -1.83, 40.8], [-5.13, -1.83, 39.42], [-7.5, -6.01, 38.04], [-5.13, -1.83, 36.66], [-2.75, -1.83, 35.28], [-5.13, -1.83, 33.9], [-7.5, -6.01, 32.51], [-5.13, -1.83, 31.13], [-2.75, -1.83, 29.75], [-5.13, -1.83, 28.37]], "relaxed_positions_A": [[-5.36, -0.58, 7.2], [-7.13, -4.03, 7.4], [-7.12, -1.74, 8.13], [-5.35, -4.96, 8.04], [-5.34, -2.62, 8.72], [-7.13, -6.15, 8.96], [-5.35, -4.76, 10.1], [-7.13, -2.0, 10.37], [-7.13, -5.99, 11.01], [-5.35, -2.88, 10.96], [-5.35, -0.59, 11.59], [-7.13, -4.12, 11.86], [-5.35, -2.7, 13.05], [-7.13, -6.24, 13.33], [-7.13, -3.96, 13.92], [-5.35, -0.83, 13.92], [-5.35, -4.82, 14.51], [-7.13, -2.1, 14.8], [-5.35, -0.67, 15.98], [-7.13, -4.22, 16.26], [-7.13, -1.94, 16.85], [-5.35, -5.07, 16.85], [-5.35, -2.79, 17.44], [-7.13, -0.07, 17.73], [-5.35, -4.91, 18.91], [-7.13, -2.19, 19.19], [-7.13, -6.17, 19.78], [-5.35, -3.04, 19.78], [-5.35, -0.76, 20.37], [-7.13, -4.31, 20.66], [-5.31, -2.93, 21.83], [-7.06, -0.09, 22.1], [-7.01, -4.19, 22.74], [-5.35, -1.07, 22.78], [-5.27, -5.1, 23.34], [-7.12, -2.29, 23.45], [-5.86, -0.62, 24.72], [-6.93, -4.22, 25.07], [-7.08, -2.07, 25.62], [-5.33, -5.52, 25.61], [-5.31, -2.53, 26.51], [-0.61, -0.51, 26.78], [-1.8, -0.58, 7.2], [-3.56, -4.03, 7.4], [-3.55, -1.74, 8.13], [-8.92, -4.96, 8.04], [-1.78, -2.62, 8.72], [-3.57, -6.15, 8.96], [-8.91, -4.76, 10.1], [-3.56, -2.0, 10.37], [-3.56, -5.99, 11.01], [-1.78, -2.88, 10.96], [-1.78, -0.59, 11.59], [-3.56, -4.12, 11.86], [-1.78, -2.7, 13.05], [-3.56, -6.24, 13.33], [-3.56, -3.96, 13.92], [-1.78, -0.83, 13.92], [-8.91, -4.82, 14.51], [-3.56, -2.1, 14.8], [-1.78, -0.67, 15.98], [-3.56, -4.22, 16.26], [-3.56, -1.94, 16.85], [-8.91, -5.07, 16.85], [-1.78, -2.79, 17.44], [-3.56, -0.07, 17.73], [-8.91, -4.91, 18.91], [-3.56, -2.19, 19.19], [-3.56, -6.17, 19.78], [-1.78, -3.04, 19.78], [-1.78, -0.76, 20.37], [-3.56, -4.31, 20.66], [-1.96, -2.83, 21.84], [-3.56, -0.19, 22.21], [-3.53, -4.12, 22.73], [-1.67, -0.99, 22.65], [-8.84, -4.82, 23.43], [-3.9, -2.36, 23.79], [-1.8, -1.1, 24.67], [-3.59, -4.44, 25.3], [-3.44, -2.26, 25.78], [-8.7, -5.17, 25.62], [-8.8, -3.12, 26.43], [-3.65, -0.23, 26.19], [-9.75, -6.04, 40.83], [-5.0, -6.04, 39.45], [-3.81, -3.95, 38.07], [-5.0, -6.04, 36.69], [-9.75, -6.04, 35.3], [-5.0, -6.04, 33.92], [-3.83, -3.95, 32.53], [-5.0, -6.03, 31.16], [-9.67, -6.03, 29.83], [-4.88, -5.99, 28.48], [-6.19, -3.95, 40.83], [-8.56, -3.95, 39.45], [-7.38, -1.86, 38.07], [-8.56, -3.95, 36.69], [-6.19, -3.95, 35.3], [-8.56, -3.95, 33.92], [-7.39, -1.85, 32.54], [-8.57, -3.93, 31.16], [-6.24, -3.99, 29.74], [-8.74, -3.91, 28.37], [-2.62, -1.86, 40.83], [-5.0, -1.86, 39.45], [-7.38, -6.04, 38.07], [-5.0, -1.86, 36.69], [-2.62, -1.86, 35.3], [-5.0, -1.86, 33.92], [-7.39, -6.03, 32.53], [-5.01, -1.89, 31.17], [-2.63, -1.83, 29.81], [-5.02, -1.93, 28.46]], "largest_force_eV_per_A": 0.062}, "run_times": ["structure search with the learned potential PET-MAD and D3 (114 atoms): 395 s on 16 vCPUs (AMD EPYC).", "r²SCAN+rVV10 potentials and edges of a bulk crystal in our DFT code (6 atoms): 4 s on 16 vCPUs (AMD EPYC).", "HSE06 band edges of a bulk crystal in our DFT code (6 atoms): 7 s on 16 vCPUs (AMD EPYC).", "r²SCAN+rVV10 relaxation of a slab in our DFT code, 3 runs (30 to 114 atoms): 87 to 3,370 s each on 16 vCPUs (AMD EPYC, Intel Xeon).", "r²SCAN+rVV10 single point of a slab in our DFT code (114 atoms): 558 s on 60 vCPUs (Intel Xeon).", "r²SCAN+rVV10 single point of a slab in our DFT code, 2 runs (30 to 84 atoms): 50 to 103 s each on 16 vCPUs (AMD EPYC, Intel Xeon)."]}